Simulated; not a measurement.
{"series": "Diffusion of Li along the Σ5 (210)[001] symmetric tilt boundary of metals", "what_changes": "the host", "about": "These values are gathered from the members' own records, and the series may have further members that aren't given here. A pair of members is compared in the methods that have both. The methods disagree on it if two put it in opposite orders, each by more than any stated margin, and it's otherwise too close to tell if one is within that margin. Signs are counted likewise. A percentage is null where the mean size is within the margin. Agreement between methods doesn't show that they're right.", "quantities": [{"quantity": "activation energy in the easiest direction, in eV", "methods_and_checks": ["r²SCAN forms and saddles in the DFT code, from a learned potential's search, with the other methods as single points on those structures, scaled to their own lattices. They're at 0 K, with one defect in a small periodic cell. Each activation energy counts from the lowest state in its own cell, so a boundary that binds the mover can have a higher one than the crystal and still carry more. H, B, C, N and O were made to travel only as interstitials. This sort missed its lab check, of activation energies in metals. Differences between guests in one metal were off by 0.41 eV, or 148% of their measured size. Differences between metals' self-diffusion were off by 0.50 eV, or 54% of their measured size. Most guests' measurements are of the triple product, which includes segregation, and were compared with the route's top over the guest in the perfect crystal. The median of three of our higher-energy boundaries stood for a polycrystal. Each was taken in its easiest direction, though a real polycrystal needs the harder ones too."], "members": [{"member": "Cu (fcc)", "r²SCAN": 0.9, "PBEsol": 0.86, "RPBE": 0.75}, {"member": "Mo (bcc)", "r²SCAN": 1.34, "PBEsol": 1.46, "RPBE": 1.4}, {"member": "Rh (fcc)", "note": "For Li in place of Rh, with one Rh vacancy, at the boundary: in this narrow cell it can travel through its periodic image, by a closed row of displaced atoms or by leaving a part of itself behind, which is no lone defect's route. Such forms, and the hops whose proposed paths do so, were set aside. ", "r²SCAN": 1.37, "PBEsol": 1.53, "RPBE": 1.35}, {"member": "Ir (fcc)", "r²SCAN": 2.3, "PBEsol": 2.22, "RPBE": 2.12}], "agreement": {"margin": 0.05, "all methods": {"on_each_member's_sign": {"agree": 4, "disagree": 0}, "on_each_pair's_order": {"agree": 5, "disagree": 0, "too_close_to_tell": 1}}, "PBEsol against r²SCAN": {"on_each_member's_sign": {"agree": 4, "disagree": 0}, "on_each_pair's_order": {"agree": 5, "disagree": 0, "too_close_to_tell": 1}, "mean_difference": 0.04, "mean_absolute_difference_as_percent_of_the_mean_size": 6.8, "mean_absolute_difference_in_changes_between_members_as_percent_of_their_mean_size": 20.8}, "RPBE against r²SCAN": {"on_each_member's_sign": {"agree": 4, "disagree": 0}, "on_each_pair's_order": {"agree": 5, "disagree": 0, "too_close_to_tell": 1}, "mean_difference": -0.0725, "mean_absolute_difference_as_percent_of_the_mean_size": 6.9, "mean_absolute_difference_in_changes_between_members_as_percent_of_their_mean_size": 20.1}}}, {"quantity": "segregation energy of the lowest state, in eV (negative where it's bound)", "methods_and_checks": ["r²SCAN forms and saddles in the DFT code, from a learned potential's search, with the other methods as single points on those structures, scaled to their own lattices. They're at 0 K, with one defect in a small periodic cell. Each activation energy counts from the lowest state in its own cell, so a boundary that binds the mover can have a higher one than the crystal and still carry more. H, B, C, N and O were made to travel only as interstitials. This sort missed its lab check, of activation energies in metals. Differences between guests in one metal were off by 0.41 eV, or 148% of their measured size. Differences between metals' self-diffusion were off by 0.50 eV, or 54% of their measured size. Most guests' measurements are of the triple product, which includes segregation, and were compared with the route's top over the guest in the perfect crystal. The median of three of our higher-energy boundaries stood for a polycrystal. Each was taken in its easiest direction, though a real polycrystal needs the harder ones too."], "members": [{"member": "Cu (fcc)", "r²SCAN": -0.25, "PBEsol": -0.23, "RPBE": -0.22}, {"member": "Mo (bcc)", "r²SCAN": -0.56, "PBEsol": -0.45, "RPBE": -0.43}, {"member": "Rh (fcc)", "note": "For Li in place of Rh, with one Rh vacancy, at the boundary: in this narrow cell it can travel through its periodic image, by a closed row of displaced atoms or by leaving a part of itself behind, which is no lone defect's route. Such forms, and the hops whose proposed paths do so, were set aside. ", "r²SCAN": -0.21, "PBEsol": -0.34, "RPBE": -0.24}, {"member": "Ir (fcc)", "r²SCAN": -0.18, "PBEsol": -0.17, "RPBE": -0.2}], "agreement": {"margin": 0.05, "all methods": {"on_each_member's_sign": {"agree": 4, "disagree": 0}, "on_each_pair's_order": {"agree": 3, "disagree": 0, "too_close_to_tell": 3}}, "PBEsol against r²SCAN": {"on_each_member's_sign": {"agree": 4, "disagree": 0}, "on_each_pair's_order": {"agree": 4, "disagree": 0, "too_close_to_tell": 2}, "mean_difference": 0.0025, "mean_absolute_difference_as_percent_of_the_mean_size": 22.5, "mean_absolute_difference_in_changes_between_members_as_percent_of_their_mean_size": 61.9}, "RPBE against r²SCAN": {"on_each_member's_sign": {"agree": 4, "disagree": 0}, "on_each_pair's_order": {"agree": 3, "disagree": 0, "too_close_to_tell": 3}, "mean_difference": 0.0275, "mean_absolute_difference_as_percent_of_the_mean_size": 17.5, "mean_absolute_difference_in_changes_between_members_as_percent_of_their_mean_size": 44.9}}}, {"quantity": "activation energy in the easiest direction less the perfect crystal's, in eV", "methods_and_checks": ["r²SCAN forms and saddles in the DFT code, from a learned potential's search, with the other methods as single points on those structures, scaled to their own lattices. They're at 0 K, with one defect in a small periodic cell. Each activation energy counts from the lowest state in its own cell, so a boundary that binds the mover can have a higher one than the crystal and still carry more. H, B, C, N and O were made to travel only as interstitials. This sort missed its lab check, of activation energies in metals. Differences between guests in one metal were off by 0.41 eV, or 148% of their measured size. Differences between metals' self-diffusion were off by 0.50 eV, or 54% of their measured size. Most guests' measurements are of the triple product, which includes segregation, and were compared with the route's top over the guest in the perfect crystal. The median of three of our higher-energy boundaries stood for a polycrystal. Each was taken in its easiest direction, though a real polycrystal needs the harder ones too."], "members": [{"member": "Cu (fcc)", "r²SCAN": -0.99, "PBEsol": -1.14, "RPBE": -0.88}, {"member": "Mo (bcc)", "r²SCAN": -3.06, "PBEsol": -2.79, "RPBE": -2.57}, {"member": "Rh (fcc)", "note": "For Li in place of Rh, with one Rh vacancy, at the boundary: in this narrow cell it can travel through its periodic image, by a closed row of displaced atoms or by leaving a part of itself behind, which is no lone defect's route. Such forms, and the hops whose proposed paths do so, were set aside. ", "r²SCAN": -2.1, "PBEsol": -2.25, "RPBE": -1.88}, {"member": "Ir (fcc)", "r²SCAN": -1.83, "PBEsol": -2.23, "RPBE": -1.78}], "agreement": {"margin": 0.05, "all methods": {"on_each_member's_sign": {"agree": 4, "disagree": 0}, "on_each_pair's_order": {"agree": 5, "disagree": 0, "too_close_to_tell": 1}}, "PBEsol against r²SCAN": {"on_each_member's_sign": {"agree": 4, "disagree": 0}, "on_each_pair's_order": {"agree": 5, "disagree": 0, "too_close_to_tell": 1}, "mean_difference": -0.107, "mean_absolute_difference_as_percent_of_the_mean_size": 12.2, "mean_absolute_difference_in_changes_between_members_as_percent_of_their_mean_size": 31.0}, "RPBE against r²SCAN": {"on_each_member's_sign": {"agree": 4, "disagree": 0}, "on_each_pair's_order": {"agree": 6, "disagree": 0}, "mean_difference": 0.218, "mean_absolute_difference_as_percent_of_the_mean_size": 10.9, "mean_absolute_difference_in_changes_between_members_as_percent_of_their_mean_size": 22.1}}}, {"quantity": "activation energy of that mover's dilute flux in the easiest direction less the perfect crystal's, in eV (with the segregation energy counted)", "methods_and_checks": ["r²SCAN forms and saddles in the DFT code, from a learned potential's search, with the other methods as single points on those structures, scaled to their own lattices. They're at 0 K, with one defect in a small periodic cell. Each activation energy counts from the lowest state in its own cell, so a boundary that binds the mover can have a higher one than the crystal and still carry more. H, B, C, N and O were made to travel only as interstitials. This sort missed its lab check, of activation energies in metals. Differences between guests in one metal were off by 0.41 eV, or 148% of their measured size. Differences between metals' self-diffusion were off by 0.50 eV, or 54% of their measured size. Most guests' measurements are of the triple product, which includes segregation, and were compared with the route's top over the guest in the perfect crystal. The median of three of our higher-energy boundaries stood for a polycrystal. Each was taken in its easiest direction, though a real polycrystal needs the harder ones too."], "members": [{"member": "Cu (fcc)", "r²SCAN": -1.23, "PBEsol": -1.36, "RPBE": -1.1}, {"member": "Mo (bcc)", "r²SCAN": -3.62, "PBEsol": -3.24, "RPBE": -3.0}, {"member": "Rh (fcc)", "note": "For Li in place of Rh, with one Rh vacancy, at the boundary: in this narrow cell it can travel through its periodic image, by a closed row of displaced atoms or by leaving a part of itself behind, which is no lone defect's route. Such forms, and the hops whose proposed paths do so, were set aside. ", "r²SCAN": -2.31, "PBEsol": -2.59, "RPBE": -2.12}, {"member": "Ir (fcc)", "r²SCAN": -2.01, "PBEsol": -2.4, "RPBE": -1.98}], "agreement": {"margin": 0.05, "all methods": {"on_each_member's_sign": {"agree": 4, "disagree": 0}, "on_each_pair's_order": {"agree": 6, "disagree": 0}}, "PBEsol against r²SCAN": {"on_each_member's_sign": {"agree": 4, "disagree": 0}, "on_each_pair's_order": {"agree": 6, "disagree": 0}, "mean_difference": -0.105, "mean_absolute_difference_as_percent_of_the_mean_size": 12.9, "mean_absolute_difference_in_changes_between_members_as_percent_of_their_mean_size": 32.9}, "RPBE against r²SCAN": {"on_each_member's_sign": {"agree": 4, "disagree": 0}, "on_each_pair's_order": {"agree": 6, "disagree": 0}, "mean_difference": 0.242, "mean_absolute_difference_as_percent_of_the_mean_size": 10.6, "mean_absolute_difference_in_changes_between_members_as_percent_of_their_mean_size": 24.5}}}]}